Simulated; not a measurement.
{"formula": "CaCu6Sn2", "space_group": "P4/mmm", "property": "Bader charges", "method": {"name": "r²SCAN, with Bader's analysis of the density", "program": "our DFT code", "known_error": "In our tests on over 100 crystals, our DFT code's and VASP's mean charges of an element differed by 0.01 e in the median, and by about 0.3 e at most, in perchlorates, where our DFT code's match a calculation with all the electrons."}, "notes": ["Sites are numbered by element in the order of the structure's list, and are given only where an element's atoms differ by 0.05 e or more.", "A Bader charge is not an oxidation state: in a salt it's usually smaller, and in an alloy it also counts how the atoms share the space.", "Our own script averages the atoms' charges, and gives any maximum of the density on a bond between two like atoms of a non-metal or metalloid to those atoms.", "Electrons between the atoms, as in an electride, count as an atom's unless the density has a maximum there.", "The values leave out spin–orbit coupling."], "values": {"mean_charges_e": {"Ca": 1.4, "Cu": -0.09, "Sn": -0.44}, "charges_of_unlike_sites_e": {"Cu1": -0.02, "Cu2": -0.01, "Cu3": -0.12}, "mean_basin_volumes_Å3": {"Ca": 14.9, "Cu": 13.8, "Sn": 27.3}}, "structure": {"cell": {"a": 4.262, "c": 8.383}, "sites": [["Ca", "1a", 0, 0, 0], ["Cu", "1b", 0, 0, 0.5], ["Cu", "1d", 0.5, 0.5, 0.5], ["Cu", "4i", 0, 0.5, 0.3452], ["Sn", "2h", 0.5, 0.5, 0.1705]], "relaxed_in": "r²SCAN", "starting_structure": "a guess, made by putting other elements into a known structure and scaling its cell"}, "ground_state": {"method": "r²SCAN", "program": "our DFT code", "energy_above_hull_meV_per_atom": 91, "magnetic_order": "none"}, "run_times": {"this_property": ["Our DFT code, r²SCAN single point with Bader charges (9 atoms, 576 k-points): 31 s on 4 vCPUs (AMD EPYC)."]}}